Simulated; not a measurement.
{"film": "amorphous InGaZnO₄ of low density (5.24 g/cm³)", "defect": "an oxygen vacancy", "series": "Oxygen vacancies in amorphous InGaZnO₄ of low density (5.24 g/cm³), from site to site", "method": "Plane-wave PAW DFT in our DFT code, at the one k-point (¼, ¼, ¼) and at the film's own fixed lattice. r²SCAN found the structures, with the middle of a smooth cutoff at 330 eV in the searches and then at 540 eV. HSE06, DD-PBE0 and HISS are single points at those structures, at 510 eV. DD-PBE0 has 1/ε∞ = 0.307 of exact exchange, by the film's calculated ε∞, and HISS is a double range-separated hybrid. An even number of electrons was relaxed without spin, and then tested for a lower magnetic state in r²SCAN, but in the hybrids only at saddles with a narrow gap. \"HSE06, relaxed\" is no single point, but has each structure converged again in HSE06. At each charge DFT relaxed starting structures about the site, and for a full shell that stayed there a learned potential proposed more. The lowest form at the site was taken, which needn't be the lowest in the cell. Where hops were searched, it then settled, step by step, into any lower minimum that it reaches with its electrons kept, either over less than 0.2 eV or, if that minimum is no hop away, by a way no higher than its lowest hop. Values are for the settled form unless they say otherwise. A vacancy lies at that O site of the perfect film which is left over when all O are matched to those by the least movement, so it can move while trapped electrons stay on some of the same metals. An ionised one often settles at another site, and its main level then includes that move. Annealing, which wasn't done, would let an ionised one find lower sites and the glass close up further about it, and so raise its levels. A hop moves an O or H by over 1.5 Å to another site, or changes what an H is bonded to. It keeps any trapped electrons at every minimum and saddle on its way, and in r²SCAN has a barrier back of at least 0.15 eV. Its barrier is r²SCAN's highest saddle over the start, with no zero-point energy or correction for images. Where it has several, those within 0.1 eV of that one were tested too, and some lower ones, as where its prefactor is large. Its rate adds the waiting time over any of them that lengthens the wait by a quarter or more in some method. An untested one may still be the slowest. A rate is along that one way, and counts no time in any minimum but the start. A hop's end may fall further. A single hop may be undone, so these aren't the activation energies of diffusion. Climbing-image nudged elastic bands (NEBs) ran towards the likeliest neighbouring minima. A saddle was sought at each hump, and any that converged was relaxed down both sides, until saddles, or NEBs with no hump, joined the two ends, or a few rounds had run. The lowest hops found are given, with each sort of end in turn. Rates are from harmonic transition-state theory with quantum modes and no thermal expansion, times Skodje and Truhlar's tunnelling factor for a parabolic barrier. A prefactor is one saddle's rate divided by exp(−barrier/kT), so it includes the zero-point energy, which the barrier leaves out. Every method's rate has r²SCAN's prefactor, in which any other mode within 15 cm⁻¹ of zero counts as 15. The modes are the whole cell's, at the lower cutoff. Structures and charges are r²SCAN's. In, Ga and Zn count as bonded to O within 2.65, 2.35 and 2.5 Å, and to H within 2.45, 2.2 and 2.25. A bond to O is broken or made if it passes that by 0.15 Å on both sides. Coordinates are in Å from the O, the vacant site, the H or the middle of two H.", "film's_making": "The film is modelled by 8 cubic, periodic and stoichiometric cells of 168 atoms, with no surface and no hydrogen of their own. A learned potential cooled each from a melt, at 10 K/ps from 1,900 to 700 K, in a swollen box that it then released, which left it less dense, with wider voids. r²SCAN relaxed the cells to zero pressure, though a cube keeps a shear stress of about 1 GPa, and aged them: it put a vacancy (neutral, and +2) or a proton at each O, or a hydride beside each metal atom, relaxed, undid that and relaxed again, and kept any form that was over 0.04 eV lower with no O–O or metal–metal bond. A wider search can still find lower ones. A sputtered or ALD film isn't made so, and its structure may differ.", "known_errors": "At 34 sites r²SCAN's search was repeated with twice the effort and another seed. Of their 50 lowest barriers, 37 stayed within 0.05 eV. The rest moved by a median of 24%, and three several-fold, mostly as the defect began in another form. At the full cutoff and with opposite finite differences, 12 hops' r²SCAN prefactors moved by 0.08 of a decade (root mean square; 20%), but the harmonic approximation itself wasn't tested. Converged again in cells eight times as large, in r²SCAN at the lower cutoff, 61 barriers moved by 0.10 eV (root mean square; 12% of their mean), and most where the defect rearranges the film widely. Nine more had saddles whose filled level lay over r²SCAN's conduction edge or within 0.3 eV of it, and at least four of those ionised. Even with their electrons kept at the defect, the nine fell by 25% on average (17% in HSE06 at those structures), and two by over 75%. At the same structures, 31 r²SCAN barriers differed in VASP by 0.05 eV (root mean square; 6%). Against the RPA at the same structures, 36 barriers of defects with H were on average 12% lower in r²SCAN, and 7 to 8% in HSE06 and DD-PBE0, while HISS's scattered by 12%. For 24 of bare vacancies, the root mean square difference was 5% in HSE06 and DD-PBE0, 10% in r²SCAN and 14% in HISS. ", "lab_check": "We found no measured barrier or rate that is known to be this defect's, so these values are unchecked. Models of films' anneals and transistors' drift that were built on like calculations have missed their tests against measurements.", "cell": {"atoms": "In24 Ga24 Zn24 O96", "side_Å": 13.34, "film's_density_g/cm³": 5.24}, "site": "cell 8, site 75 (Ga2Zn), an O that was chosen at random, apart from its cell's others", "charges": [{"charge": "+2", "start": {"vacant_O_site_in_the_perfect_film": {"its_metals_(and_how_many_O_each_has)": "Ga at 1.81 Å (4 O), Ga at 1.86 Å (4 O), Zn at 2.00 Å (4 O)", "Bader_charge_e": -1.32, "electron's_potential_energy_over_the_mean_at_O_eV": 0.15}}, "search": "8 relaxations at neighbouring places, 23 NEBs and 17 saddles", "hops": [{"hop": "the vacancy moves", "saddles_on_the_way": 1, "film's_change": {"furthest_move": "O by 2.08 Å", "move_over_0.5_Å": "5 O, 3 Ga and 1 Zn", "bonds_broken": "2 In–O", "bonds_made": "1 In–O and 1 Ga–O"}, "saddle": {"its_unstable_mode_moves_most": "O", "moving_O's_metals": "Ga at 1.78 Å (3 O), Ga at 1.89 Å (4 O)", "atoms_within_3.5_Å_of_the_moving_O_xyz": "O 0.00 0.00 0.00; Ga -1.07 1.12 -0.88; Ga 1.16 -1.16 -0.94; Ga 1.46 1.22 1.85; O 2.52 0.14 0.87; O -0.31 1.92 -2.26; O 1.72 -2.45 0.32; O -2.72 1.29 -0.30; O 2.45 -0.20 -1.94; O 0.40 -2.26 -2.21", "imaginary_wavenumber_cm⁻¹": 93}, "end": {"metals_about_the_emptied_site": "InGa2"}, "end_over_the_start_eV": {"r²SCAN": 0.09, "HSE06": 0.08, "DD-PBE0": 0.13, "HISS": 0.25, "HSE06, relaxed": 0.08}, "barrier_eV": {"r²SCAN": 0.45, "HSE06": 0.38, "DD-PBE0": 0.39, "HISS": 0.41, "HSE06, relaxed": 0.39}, "barrier's_range_across_methods": {"eV": 0.07, "percent_of_their_mean": 17}, "zero-point_change_eV": -0.01, "rates": {"100 °C": {"prefactor_THz": 1.8, "log10_of_the_rate_per_second": {"r²SCAN": 6.2, "HSE06": 7.1, "DD-PBE0": 7.0, "HISS": 6.7, "HSE06, relaxed": 7.0}, "range_in_decades": 0.9}, "250 °C": {"prefactor_THz": 1.7, "log10_of_the_rate_per_second": {"r²SCAN": 7.9, "HSE06": 8.6, "DD-PBE0": 8.5, "HISS": 8.3, "HSE06, relaxed": 8.5}, "range_in_decades": 0.7}, "400 °C": {"prefactor_THz": 1.7, "log10_of_the_rate_per_second": {"r²SCAN": 8.9, "HSE06": 9.4, "DD-PBE0": 9.3, "HISS": 9.1, "HSE06, relaxed": 9.3}, "range_in_decades": 0.5}}}, {"hop": "the vacancy moves", "saddles_on_the_way": 1, "film's_change": {"furthest_move": "O by 1.99 Å", "move_over_0.5_Å": "8 O, 3 Zn, 2 Ga and 1 In", "bonds_broken": "1 Ga–O and 4 Zn–O", "bonds_made": "2 In–O, 2 Ga–O and 5 Zn–O"}, "saddle": {"its_unstable_mode_moves_most": "O", "moving_O's_metals": "Ga at 1.78 Å (3 O), Ga at 2.21 Å (5 O)", "atoms_within_3.5_Å_of_the_moving_O_xyz": "O 0.00 0.00 0.00; Ga 0.11 1.26 1.25; Ga 1.45 -1.39 0.91; Ga -1.98 0.33 -1.34; Ga 0.23 -1.85 -1.86; O 0.77 -2.64 -0.26; O -1.59 -1.34 -1.84; O 2.51 0.12 1.71; O -0.30 0.88 2.92; O 1.42 -0.68 -2.70; O 1.22 2.69 1.17; O -1.34 1.56 -2.45; O 0.92 -1.86 2.64; In 0.69 1.45 -2.96", "imaginary_wavenumber_cm⁻¹": 185}, "end": {"metals_about_the_emptied_site": "Ga2Zn"}, "end_over_the_start_eV": {"r²SCAN": -0.18, "HSE06": 0.02, "DD-PBE0": 0.09, "HISS": 0.26, "HSE06, relaxed": 0.02}, "barrier_eV": {"r²SCAN": 0.56, "HSE06": 0.8, "DD-PBE0": 0.88, "HISS": 1.1, "HSE06, relaxed": 0.81}, "barrier's_range_across_methods": {"eV": 0.53, "percent_of_their_mean": 64}, "zero-point_change_eV": -0.1, "rates": {"100 °C": {"prefactor_THz": 19.0, "log10_of_the_rate_per_second": {"r²SCAN": 5.7, "HSE06": 2.5, "DD-PBE0": 1.3, "HISS": -1.5, "HSE06, relaxed": 2.3}, "range_in_decades": 7.2}, "250 °C": {"prefactor_THz": 11.0, "log10_of_the_rate_per_second": {"r²SCAN": 7.6, "HSE06": 5.3, "DD-PBE0": 4.5, "HISS": 2.5, "HSE06, relaxed": 5.2}, "range_in_decades": 5.1}, "400 °C": {"prefactor_THz": 9.0, "log10_of_the_rate_per_second": {"r²SCAN": 8.7, "HSE06": 7.0, "DD-PBE0": 6.3, "HISS": 4.7, "HSE06, relaxed": 6.9}, "range_in_decades": 4.0}}}, {"hop": "the vacancy moves", "saddles_on_the_way": 1, "at_the_highest": "a rearrangement on the way", "film's_change": {"furthest_move": "O by 2.79 Å", "move_over_0.5_Å": "5 O, 4 Zn, 1 Ga and 1 In", "bonds_broken": "1 Ga–O and 6 Zn–O", "bonds_made": "3 Ga–O and 4 Zn–O"}, "saddle": {"its_unstable_mode_moves_most": "O", "moving_O's_metals": "Zn at 1.86 Å (4 O), Zn at 1.91 Å (4 O), Zn at 1.93 Å (4 O)", "atoms_within_3.5_Å_of_the_moving_O_xyz": "O 0.00 0.00 0.00; Zn 0.85 -1.26 -1.07; Zn 1.65 0.88 0.38; Zn -1.91 0.11 -0.26; Ga -0.65 -0.98 2.56; O -2.24 -0.74 1.60; O 2.59 -1.26 0.05; O -0.74 2.95 -0.05; O 1.07 -1.54 2.41; O -2.20 -0.29 -2.12; O 2.06 2.00 -1.25; Ga -0.87 0.06 -3.14; Zn 0.17 2.77 -1.72; O 0.06 -2.78 -1.97; O 2.12 -0.78 -2.60", "imaginary_wavenumber_cm⁻¹": 61}, "end": {"metals_about_the_emptied_site": "Ga2Zn2"}, "end_over_the_start_eV": {"r²SCAN": -1.63, "HSE06": -1.74, "DD-PBE0": -1.77, "HISS": -1.87, "HSE06, relaxed": -1.75}, "barrier_eV": {"r²SCAN": 0.64, "HSE06": 0.64, "DD-PBE0": 0.65, "HISS": 0.64, "HSE06, relaxed": 0.64}, "barrier's_range_across_methods": {"eV": 0.01, "percent_of_their_mean": 2}, "zero-point_change_eV": 0.02, "rates": {"100 °C": {"prefactor_THz": 2.1, "log10_of_the_rate_per_second": {"r²SCAN": 3.7, "HSE06": 3.7, "DD-PBE0": 3.6, "HISS": 3.7, "HSE06, relaxed": 3.7}, "range_in_decades": 0.1}, "250 °C": {"prefactor_THz": 2.5, "log10_of_the_rate_per_second": {"r²SCAN": 6.3, "HSE06": 6.3, "DD-PBE0": 6.2, "HISS": 6.3, "HSE06, relaxed": 6.2}, "range_in_decades": 0.1}, "400 °C": {"prefactor_THz": 2.7, "log10_of_the_rate_per_second": {"r²SCAN": 7.7, "HSE06": 7.7, "DD-PBE0": 7.6, "HISS": 7.7, "HSE06, relaxed": 7.6}, "range_in_decades": 0.1}}}]}, {"charge": "0", "start": {"vacant_O_site_in_the_perfect_film": {"its_metals_(and_how_many_O_each_has)": "Ga at 1.81 Å (4 O), Ga at 1.86 Å (4 O), Zn at 2.00 Å (4 O)", "Bader_charge_e": -1.32, "electron's_potential_energy_over_the_mean_at_O_eV": 0.15}, "trapped_electrons": {"of_the_highest_filled_level": "Ga with 3 O has 19% (and gains 0.66 e), Ga with 3 O has 16% (and gains 0.56 e)", "closest_of_those_metals": "Ga–Ga at 2.55 Å, against 3.36 in the perfect film"}}, "search": "9 relaxations at neighbouring places, 20 NEBs and 17 saddles", "ionising": "It can give electrons to the conduction band. In r²SCAN the lowest such way found has its top 1.19 eV over the start. That is only an upper bound, and has no rate, since the band lies well over its true edge at this k-point. That way is lower than any hop that was found at this charge, so in r²SCAN it would probably ionise first.", "hops": [{"hop": "the vacancy moves", "saddles_on_the_way": 2, "film's_change": {"furthest_move": "O by 2.71 Å", "move_over_0.5_Å": "9 O, 4 Zn, 3 Ga and 1 In", "bonds_broken": "3 In–O, 1 Ga–O and 5 Zn–O", "bonds_made": "1 In–O, 1 Ga–O and 3 Zn–O"}, "saddle": {"its_unstable_mode_moves_most": "O", "moving_O's_metals": "Ga at 1.78 Å (3 O), Zn at 1.88 Å (4 O)", "atoms_within_3.5_Å_of_the_moving_O_xyz": "O 0.00 0.00 0.00; Ga 1.44 0.33 -0.99; Zn -1.70 0.76 -0.26; Ga -0.39 -0.33 -2.80; O 2.73 1.37 -0.07; O -2.14 -0.03 -2.19; O 2.49 -1.27 -1.28; O -2.81 0.19 1.26; O -1.69 2.64 -0.98; O -0.71 1.46 2.98", "imaginary_wavenumber_cm⁻¹": 97}, "end": {"trapped_electrons": {"of_the_highest_filled_level": "Ga with 3 O has 21% (and gains 0.64 e), In with 4 O has 15% (and gains 0.49 e)", "closest_of_those_metals": "Ga–In at 2.69 Å, against 4.38 in the perfect film"}, "metals_about_the_emptied_site": "GaZn2"}, "end_over_the_start_eV": {"r²SCAN": 0.65, "HSE06": 0.59, "DD-PBE0": 0.55, "HISS": 0.47}, "barrier_eV": {"r²SCAN": 1.71, "HSE06": 1.69, "DD-PBE0": 1.67, "HISS": 1.64, "HSE06, relaxed": 1.68}, "barrier's_range_across_methods": {"eV": 0.07, "percent_of_their_mean": 4}, "zero-point_change_eV": 0.03, "rates": {"100 °C": {"prefactor_THz": 51.0, "log10_of_the_rate_per_second": {"HSE06": -9.1, "DD-PBE0": -8.9, "HISS": -8.5, "HSE06, relaxed": -9.0}, "range_in_decades": 0.6}, "250 °C": {"prefactor_THz": 74.0, "log10_of_the_rate_per_second": {"HSE06": -2.4, "DD-PBE0": -2.2, "HISS": -1.9, "HSE06, relaxed": -2.3}, "range_in_decades": 0.4}, "400 °C": {"prefactor_THz": 88.0, "log10_of_the_rate_per_second": {"HSE06": 1.3, "DD-PBE0": 1.4, "HISS": 1.7, "HSE06, relaxed": 1.3}, "range_in_decades": 0.3}}, "notes": ["At the saddle, in r²SCAN, the highest filled level lies over the conduction edge or within 0.3 eV of it, so in a larger cell the band may take its electrons.", "At the end, in r²SCAN, the highest filled level lies over the conduction edge or within 0.3 eV of it, so in a larger cell the band may take its electrons.", "At the end, relaxing in HSE06 led to another structure, with a move of 0.7 Å, so that has no value."]}]}], "note_on_the_runs": "A run of rough relaxations has up to four, with the time of all and the steps of the longest.", "run_times": ["rough r²SCAN relaxations of a search, in our DFT code, 5 runs (167 atoms): 62 to 474 s each on 8 vCPUs (AMD EPYC).", "rough r²SCAN bands, with their saddles and descents, in our DFT code, 43 runs (167 atoms): 141 to 2,995 s each on 8 vCPUs (AMD EPYC, Intel Xeon).", "r²SCAN saddle search and single point, in our DFT code, 5 runs (167 atoms): 291 to 770 s each on 8 vCPUs (AMD EPYC).", "single points in HSE06, DD-PBE0, HISS, with the search for lower states, in our DFT code, 7 runs (167 atoms): 42 to 93 s each on one H200.", "HSE06 saddle search and single point, in our DFT code, 4 runs (167 atoms): 32 to 39 s each on one H200.", "r²SCAN relaxation and single point, in our DFT code, 4 runs (167 atoms): 214 to 248 s each on 8 vCPUs (AMD EPYC).", "single points in HSE06, DD-PBE0, HISS, with the search for lower states, in our DFT code (167 atoms): 48 s on one H100.", "HSE06 relaxation and single point, in our DFT code, 4 runs (167 atoms): 23 to 30 s each on one H200.", "the whole cell's rough r²SCAN force constants, by finite differences, in our DFT code, 6 runs (167 atoms): 176 to 189 s each on one H200."]}